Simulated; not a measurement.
{"series": "Pairs of C on a site of Si with a defect on a site of Si in 4H-SiC, at the charge 0", "what_changes": "the partner", "about": "These values are gathered from the members' own records, and the series may have further members that aren't given here. A pair of members is compared in the methods that have both. The methods disagree on it if two put it in opposite orders, each by more than any stated margin, and it's otherwise too close to tell if one is within that margin. Signs are counted likewise. A percentage is null where the mean size is within the margin. Agreement between methods doesn't show that they're right.", "quantities": [{"quantity": "the relaxation volume, in Å³", "methods_and_checks": ["Plane-wave PAW DFT, from supercells' stresses, with each method on its own lattice. Against measurements, and as a share of their mean size, HSE06 missed the volumes of 12 dopants in Si, Ge, GaAs and diamond by 20% on average, the pressure shifts of 16 levels in Si, Ge, GaAs and InP by 19%, and the traceless dipoles of 6 defects in Si and diamond by 26%, with every clear sign right. Most of those levels' shifts are largely the band's own. No other host was checked, and so no oxide or nitride."], "members": [{"member": "Al on a site of Si", "HSE06": -6.3, "DD-r²SCAN": -6.0, "r²SCAN": -6.3}, {"member": "B on a site of Si", "HSE06": -13.5, "DD-r²SCAN": -13.1, "r²SCAN": -13.2}, {"member": "C on a site of Si", "note": "In the search this pair lay above its separated parts at every Fermi level, so it isn't bound, and would last only while they can't move.", "HSE06": -19.9, "DD-r²SCAN": -19.3, "r²SCAN": -19.2}, {"member": "Ga on a site of Si", "HSE06": -5.7, "DD-r²SCAN": -5.5, "r²SCAN": -5.7}, {"member": "Mg on a site of Si", "HSE06": 2.7, "DD-r²SCAN": 2.8, "r²SCAN": 2.6}, {"member": "Sc on a site of Si", "HSE06": 4.3, "DD-r²SCAN": 4.4, "r²SCAN": 4.3}, {"member": "Ti on a site of Si", "HSE06": -5.1, "DD-r²SCAN": -4.8, "r²SCAN": -4.7}, {"member": "a vacancy of Si", "HSE06": -6.7, "DD-r²SCAN": -6.4, "r²SCAN": -6.7}, {"member": "vanadium on a site of Si", "HSE06": -6.7, "DD-r²SCAN": -6.3, "r²SCAN": -6.3}], "agreement": {"margin": 0.7, "all methods": {"on_each_member's_sign": {"agree": 9, "disagree": 0}, "on_each_pair's_order": {"agree": 30, "disagree": 0, "too_close_to_tell": 6}}, "DD-r²SCAN against HSE06": {"on_each_member's_sign": {"agree": 9, "disagree": 0}, "on_each_pair's_order": {"agree": 31, "disagree": 0, "too_close_to_tell": 5}, "mean_difference": 0.3, "mean_absolute_difference_as_percent_of_the_mean_size": 3.8, "mean_absolute_difference_in_changes_between_members_as_percent_of_their_mean_size": 2.2}, "r²SCAN against HSE06": {"on_each_member's_sign": {"agree": 9, "disagree": 0}, "on_each_pair's_order": {"agree": 30, "disagree": 0, "too_close_to_tell": 6}, "mean_difference": 0.189, "mean_absolute_difference_as_percent_of_the_mean_size": 2.7, "mean_absolute_difference_in_changes_between_members_as_percent_of_their_mean_size": 3.7}}}]}